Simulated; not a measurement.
{"formula": "BaLa2MnSe5", "space_group": "I4/mcm", "property": "altermagnetism and spin splitting", "method": {"name": "r²SCAN+rVV10", "program": "dft", "known_error": "Its classing of a given order agreed with a second analysis for all 137 antiferromagnets in our tests, so it is as sure as the calculated order and structure."}, "notes": ["The remaining notes are on the crystal's structure and ground state.", "Without a U, the gap in r²SCAN+rVV10 of a compound with moments on an open d shell can be several times too narrow.", "r²SCAN+rVV10 can choose the wrong magnetic order, or give one to a crystal that really has none."], "structure": {"cell": {"a": 8.274, "c": 14.383}, "sites": [["Ba", "4a", 0, 0, 0.25], ["La", "8h", 0.1591, 0.6591, 0], ["Mn", "4b", 0, 0.5, 0.25], ["Se", "4c", 0, 0, 0], ["Se", "16l", 0.1545, 0.6545, 0.3642]], "relaxed_in": "r²SCAN+rVV10", "starting_structure": "a guess, made by putting other elements into another crystal's structure, and relaxing or resizing it with learned potentials"}, "values": {"is_altermagnet": false, "largest_spin_moment_within_a_sphere_μB": 4.09}, "ground_state": {"method": "r²SCAN+rVV10", "program": "dft", "energy_above_hull_meV_per_atom": 0, "magnetic_order": "antiferromagnetic"}, "notes_on_the_results": {"notes": ["In the calculated order, spins are opposed in all of the Mn–Mn pairs at 5.85 Å and in all at 7.19 Å. The real crystal's pattern can be another.", "It isn't an altermagnet, since an inversion takes one spin's atoms to the other's, which makes the two spins' bands the same at every k-point. None of the orders that were searched is one."]}}